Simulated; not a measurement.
{"formula": "Ba2CePoO6", "space_group": "R-3", "property": "orbital make-up of the electronic states", "method": {"name": "r²SCAN, with Löwdin's projections of the states", "program": "our DFT code", "known_error": "In our tests on 61 crystals, our DFT code and VASP agreed within 0.05 eV on a centre and 1 point on a share nine times in ten, but another choice of orbitals often changes a share by 10 to 60% of itself, and typically moves a centre by 0.1 eV, or by 0.3 for an early metal's d and 0.7 for a metal's p."}, "notes": ["Our DFT code projects the states on free atoms' orbitals, made orthogonal by Löwdin's method, and our own script averages over energy, so counts and shares are approximate.", "A shell's centre is the mean energy of the middle 80% of its filled states, over all its element's atoms, and its marks are the means around their 10% and 90% points. Its count includes its share of the bonds, so a formally empty shell has one too.", "What a shell has below the lowest energy that is counted, as in the 2s bands of N, O and F, is left out, so its count can be short.", "Energies are from the valence-band top, and states are counted down to −12 eV, or −17 for Ba 5p. A shell may have gaps between its marks, so its centre is a mean and needn't be a level. Weight in a distant band can pull a mark far out, and the centre too.", "The shares of the highest filled and the lowest empty state are means over any states that are degenerate with them. Those within 0.3 eV can differ, since a flatter band nearby can outweigh that state.", "The rest of the states lies in shells that aren't named, such as most elements' outer s, or in no orbital, as between the atoms. Most metals' empty p shells aren't projected on, so their neighbours' counts and shares take in part of that weight.", "The empty d shell of Ba is projected on for the shares, and not for the counts.", "The d shells of Ba and Ce are wide enough to take in part of the neighbours' states, so their weight in the filled states can be too high.", "These states are calculated without spin–orbit coupling, which would split Ba 5p, Ce 4f and Po 6p.", "The remaining notes are on the crystal's structure and ground state.", "Nearly all the compounds of Po from which the hull is built are copies of like elements' compounds, so a missing competing phase is likelier than usual."], "caution": "The crystal's structure or ground state is in some doubt; see the notes after the results.", "structure": {"cell": {"a": 6.256, "c": 15.105}, "sites": [["Ba", "6c", 0, 0, 0.251], ["Ce", "3a", 0, 0, 0], ["Po", "3b", 0, 0, 0.5], ["O", "18f", 0.0013, 0.4332, 0.2504]], "relaxed_in": "r²SCAN", "starting_structure": "a guess, made by putting other elements into another crystal's structure, with its cell estimated from like compounds, by learned potentials and a fit to DFT's volumes"}, "values": {"filled_shells": {"Ba 5p": {"electrons_per_atom": 5.9, "centre_eV": -11.96, "lower_mark_eV": -12.1, "upper_mark_eV": -11.5}, "Ce 5d": {"electrons_per_atom": 1.5, "centre_eV": -3.39, "lower_mark_eV": -5.2, "upper_mark_eV": -2.3}, "Ce 4f": {"electrons_per_atom": 0.9, "centre_eV": -1.89, "lower_mark_eV": -3.4, "upper_mark_eV": -0.2}, "Po 6p": {"electrons_per_atom": 1.7, "centre_eV": -4.9, "lower_mark_eV": -5.3, "upper_mark_eV": -4.0}, "O 2p": {"electrons_per_atom": 5.0, "centre_eV": -2.6, "lower_mark_eV": -4.5, "upper_mark_eV": -1.5}}, "shares_within_0.3_eV_of_the_valence_band_top_percent": {"O 2p": 62, "Ce 4f": 15, "Ce 5d": 1, "Ba 5d": 1, "the rest": 20}, "shares_within_0.3_eV_of_the_conduction_band_bottom_percent": {"Ce 4f": 97, "O 2p": 1, "Po 6p": 1}, "shares_of_the_highest_filled_state_percent": {"O 2p": 57, "Ce 4f": 24, "Ba 5d": 1, "the rest": 18}, "shares_of_the_lowest_empty_state_percent": {"Ce 4f": 99, "Ba 5d": 1}}, "ground_state": {"method": "r²SCAN", "program": "our DFT code", "energy_above_hull_meV_per_atom": 0, "magnetic_order": "none"}, "notes_on_the_results": {"notes": ["The highest energy at which Ba 5p holds most of the states is −11.67 eV, with no empty range between that and the next filled states.", "The remaining notes are on the crystal's structure and ground state.", "Spin–orbit coupling narrows the gap in r²SCAN little, if at all. In our tests on such compounds of Pb, Bi or Po, that gap was typically 20 to 30% narrower than HSE06's, which may itself be too wide."]}, "run_times": {"this_property": ["Our DFT code, r²SCAN single point with density of states, 2 runs (10 atoms, 5×5×5 k-mesh, 11×11×11 k-mesh for the density of states): 20 to 21 s each on 16 vCPUs (Intel Xeon).", "Of these, the runs added for the analysis of the shells (methods run: r²SCAN) used 5.6 vCPU-minutes.", "Of these, the runs added for the analysis of the band edges (methods run: r²SCAN) used 5.3 vCPU-minutes.", "A calculation may also rest on runs that weren't added for it."]}}